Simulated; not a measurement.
{"subject": "Diffusion of Si in place of Hf, with one Hf vacancy, at charge -4, along the (100) twin boundary of HfO2 (monoclinic)", "series": ["Vacancies, alone or with a guest, diffusing along the (100) twin boundary of HfO2 (monoclinic), in which the moving element or its charge changes", "Diffusion of Si in place of Hf, with one Hf vacancy, at charge -4, along grain boundaries of HfO2 (monoclinic), in which the boundary changes"], "method": "Plane-wave PAW r²SCAN, at a cutoff of 540 eV, with no spin–orbit coupling, zero-point energy, tunnelling or entropy. The periodic cell has 288 sites and one defect, 10.6 Å from its images. Its size is fixed, as are the atoms at its second boundary, 15.1 Å away. The perfect crystal's cell has 240 sites, and meshes that are about as dense. A learned potential proposed the defect's forms and the hops between them, some of several atoms at once, within about 4.5 Å of the boundary. An optimiser of ours then relaxed on r²SCAN's forces the forms that might be lowest, and the forms and saddles of the lowest routes, aiming at 0.03 eV/Å, on 2 k-points and with a Gaussian smearing of 0.01 eV. Those runs had no spin. For some lesser hop it found only a path that stays under the route's top, and no saddle. Hops in which atoms pass from site to site in a ring round the cell were left out. Each relaxed hop was traced from end to end, in steps that move no atom by more than about 0.7 Å, so a short one may have no points but its ends and its top. No frequencies were calculated. Each energy is a single point on 2 k-points, with a search for lower electronic states, extrapolated from a smearing of 0.01 eV. In the hybrids that search is the program's lighter one. The other methods are such single points on r²SCAN's deciding structures, on 2 k-points, scaled to their own volume of HfO2: HSE06 (510 eV, lengths × 1), DD-PBE0 (510 eV, lengths × 1.001) and PBEsol (510 eV, lengths × 0.9974). Lengths, charges and moments are r²SCAN's. DD-PBE0 is a dielectric-dependent hybrid, whose share of exact exchange, 0.22, is one over r²SCAN's electronic permittivity of the host. The cell's charge is fixed, on a uniform background, with no correction for its images. Levels are means over the k-points, counted from the perfect crystal's valence edge. One with little share near the defect is the host's. The cell's charge bends the bands, and so shifts them by tenths of an eV or more. A route is a chain of hops that carries Si on without end, at least partly along the named direction, and its migration barrier is its highest point over that defect's lowest form. A guest and its vacancy or extra atom travel together, within about half the cell's width, so routes on which they part are left out. Of the host's atoms only Hf was sent from site to site, so forms and routes with antisites weren't sought, though any that turned up count. They could raise or lower the barrier. Each migration barrier counts from the lowest state in its own cell, so where the boundary binds the mover it can have a higher one than the crystal and still carry more.", "known_errors": "In random cases with a gap, a second search, twice as hard and on another potential, changed the easiest direction's value by 0.14 eV on average (10% of the mean value), and by over 0.1 eV in 2 of 12, and the other direction's by 0.05 eV on average (3% of the mean value), and by over 0.1 eV in 1 of 10. In tests, mostly of metals' grain boundaries, a new search in a cell of about twice the area changed the easiest direction's value by 0.15 eV on average (8% of the mean value), and by over 0.1 eV in 7 of 12, and the other direction's by 0.13 eV on average (6% of the mean value), and by over 0.1 eV in 3 of 11. One ordered boundary or interface at 0 K isn't a real one, which is more disordered and has many routes.", "lab_check": "This sort missed its lab check, of migration barriers in oxides. The mean error of r²SCAN was 2.69 eV for 6 measured activation energies, none in HfO₂ (75% of their size, with all of ours too low). Differences between movers in one oxide were off by 2.33 eV, or 166% of their measured size. A measured one can include the cost of forming the defect, which a migration barrier doesn't.", "clean_boundary": {"method": "r²SCAN", "crystal": "monoclinic", "disorientation_deg": 180.0, "energy_J_m2": 0.073, "excess_volume_A": 0.02, "work_of_separation_J_m2": 3.77, "roomiest_hole_radius_A": 2.03, "roomiest_hole_radius_in_the_bulk_A": 2.03, "repeat_in_coincidence_cells": 1, "found_by": "A search of 1,603 trials on interatomic potentials, ranked by the learned PET-MAD, varied the grains' slide, the boundary's number of atoms and its repeat, at the crystal's composition. r²SCAN relaxed the lowest candidates, and this is the lowest of those that ended soundly, or the simplest that ties with it."}, "gap_of_the_perfect_crystal_eV": {"r²SCAN": 4.59, "HSE06": 5.68, "DD-PBE0": 6.15, "PBEsol": 4.0}, "in_the_perfect_crystal": [{"defect": "Si in place of Hf, with one Hf vacancy", "searched": {"PET-MAD": {"starts": 73, "forms": 87, "paths": 106}, "r²SCAN": {"forms": 32, "paths": 24}}, "forms": [{"form": "A", "Si": {"neighbours_A": {"O": [1.58, 1.58, 1.66, 1.72]}, "next_atom_beyond_those_A": 2.84, "Voronoi_volume_A3": 7.7, "from_the_nearest_Hf_site_A": 1.87, "Bader_charge_e": 3.32}, "emptiest_Hf_site_before_it_was_emptied": {"neighbours_A": {"O": [2.04, 2.05, 2.14, 2.14, 2.16, 2.24, 2.25]}, "next_atom_beyond_those_A": 3.31, "Voronoi_volume_A3": 9.2}, "nearest_atom_to_that_site_now_A": 1.95, "Si_to_that_A": 1.95, "levels": {"r²SCAN": {"highest_filled": {"eV": 0.16, "share_near_the_defect": 0.57}, "lowest_empty": {"eV": 4.64, "share_near_the_defect": 0.02}}, "HSE06": {"highest_filled": {"eV": 0.18, "share_near_the_defect": 0.56}, "lowest_empty": {"eV": 5.74, "share_near_the_defect": 0.01}}}, "over_the_lowest_form_eV": {"r²SCAN": 0.0}}, {"form": "B", "Si": {"neighbours_A": {"O": [1.64, 1.67, 1.84, 1.84, 1.9]}, "next_atom_beyond_those_A": 2.65, "Voronoi_volume_A3": 6.8, "from_the_nearest_Hf_site_A": 0.46, "Bader_charge_e": 3.28}, "emptiest_Hf_site_before_it_was_emptied": {"neighbours_A": {"O": [2.04, 2.05, 2.14, 2.14, 2.16, 2.24, 2.25]}, "next_atom_beyond_those_A": 3.31, "Voronoi_volume_A3": 9.2}, "nearest_atom_to_that_site_now_A": 2.13, "Si_to_that_A": 4.02, "levels": {"r²SCAN": {"highest_filled": {"eV": 0.61, "share_near_the_defect": 0.85}, "lowest_empty": {"eV": 4.63, "share_near_the_defect": 0.03}}}, "over_the_lowest_form_eV": {"r²SCAN": 1.43}}, {"form": "C", "Si": {"neighbours_A": {"O": [1.66, 1.7, 1.81, 1.84, 1.85]}, "next_atom_beyond_those_A": 3.01, "Voronoi_volume_A3": 7.2, "from_the_nearest_Hf_site_A": 1.29, "Bader_charge_e": 3.29}, "emptiest_Hf_site_before_it_was_emptied": {"neighbours_A": {"O": [2.04, 2.05, 2.14, 2.14, 2.16, 2.24, 2.25]}, "next_atom_beyond_those_A": 3.31, "Voronoi_volume_A3": 9.2}, "nearest_atom_to_that_site_now_A": 2.16, "Si_to_that_A": 2.52, "levels": {"r²SCAN": {"highest_filled": {"eV": 0.35, "share_near_the_defect": 0.7}, "lowest_empty": {"eV": 4.62, "share_near_the_defect": 0.02}}}, "over_the_lowest_form_eV": {"r²SCAN": 1.56}}, {"form": "D", "Si": {"neighbours_A": {"O": [1.66, 1.67, 1.82, 1.82, 1.89]}, "next_atom_beyond_those_A": 2.75, "Voronoi_volume_A3": 6.9, "from_the_nearest_Hf_site_A": 0.5, "Bader_charge_e": 3.29}, "emptiest_Hf_site_before_it_was_emptied": {"neighbours_A": {"O": [2.04, 2.05, 2.14, 2.14, 2.16, 2.24, 2.25]}, "next_atom_beyond_those_A": 3.31, "Voronoi_volume_A3": 9.2}, "nearest_atom_to_that_site_now_A": 2.07, "Si_to_that_A": 3.79, "levels": {"r²SCAN": {"highest_filled": {"eV": 0.55, "share_near_the_defect": 0.79}, "lowest_empty": {"eV": 4.64, "share_near_the_defect": 0.03}}}, "over_the_lowest_form_eV": {"r²SCAN": 2.37}}, {"form": "E", "Si": {"neighbours_A": {"O": [1.68, 1.73, 1.78, 1.81, 1.9]}, "next_atom_beyond_those_A": 2.74, "Voronoi_volume_A3": 7.1, "from_the_nearest_Hf_site_A": 0.44, "Bader_charge_e": 3.29}, "emptiest_Hf_site_before_it_was_emptied": {"neighbours_A": {"O": [2.04, 2.05, 2.14, 2.14, 2.16, 2.24, 2.25]}, "next_atom_beyond_those_A": 3.31, "Voronoi_volume_A3": 9.2}, "nearest_atom_to_that_site_now_A": 2.07, "Si_to_that_A": 3.42, "levels": {"r²SCAN": {"highest_filled": {"eV": 0.33, "share_near_the_defect": 0.83}, "lowest_empty": {"eV": 4.63, "share_near_the_defect": 0.03}}}, "over_the_lowest_form_eV": {"r²SCAN": 2.54}}], "main_hops": [{"hop": 1, "between_forms": ["C", "E"], "atoms_that_move_A": [["Si", 1.1]], "Si_at_the_top": {"neighbours_A": {"O": [1.65, 1.72, 1.75, 1.8]}, "next_atom_beyond_those_A": 2.24, "Voronoi_volume_A3": 7.7, "Bader_charge_e": 3.24}, "levels": {"r²SCAN": {"highest_filled": {"eV": 0.25, "share_near_the_defect": 0.61}, "lowest_empty": {"eV": 4.63, "share_near_the_defect": 0.03}}}, "top_over_its_two_ends_eV": {"r²SCAN": [1.11, 0.13]}, "top_over_the_lowest_form_eV": {"r²SCAN": 2.67}}, {"hop": 2, "between_forms": ["one that isn't listed", "one that isn't listed"], "atoms_that_move_A": [["Hf", 1.68], ["Si", 0.82]], "Si_at_the_top": {"neighbours_A": {"O": [1.65, 1.76, 1.79, 1.81, 1.84]}, "next_atom_beyond_those_A": 2.68, "Voronoi_volume_A3": 6.8, "Bader_charge_e": 3.29}, "levels": {"r²SCAN": {"highest_filled": {"eV": 0.12, "share_near_the_defect": 0.61}, "lowest_empty": {"eV": 4.65, "share_near_the_defect": 0.05}}, "HSE06": {"highest_filled": {"eV": 0.09, "share_near_the_defect": 0.56}, "lowest_empty": {"eV": 5.75, "share_near_the_defect": 0.05}}}, "top_over_the_lowest_form_eV": {"r²SCAN": 3.16}}, {"hop": 3, "between_forms": ["D", "B"], "atoms_that_move_A": [["Hf", 2.46]], "Hf_at_the_top": {"neighbours_A": {"O": [1.9, 2.0, 2.02]}, "next_atom_beyond_those_A": 2.41, "Voronoi_volume_A3": 11.5, "Bader_charge_e": 2.72}, "levels": {"r²SCAN": {"highest_filled": {"eV": 0.5, "share_near_the_defect": 0.78}, "lowest_empty": {"eV": 4.64, "share_near_the_defect": 0.02}}, "HSE06": {"highest_filled": {"eV": 0.5, "share_near_the_defect": 0.78}, "lowest_empty": {"eV": 5.74, "share_near_the_defect": 0.02}}}, "top_over_its_two_ends_eV": {"r²SCAN": [0.84, 1.78]}, "top_over_the_lowest_form_eV": {"r²SCAN": 3.21}}], "lowest_route_in_any_direction": {"hops_in_a_repeat": 14, "repeat_A": 5.29, "highest_hop": 3, "migration_barrier_eV": {"r²SCAN": 3.21, "HSE06": 3.36, "DD-PBE0": 3.32, "PBEsol": 3.08}}}], "at_the_boundary": [{"defect": "Si in place of Hf, with one Hf vacancy", "searched": {"PET-MAD": {"starts": 80, "forms": 129, "paths": 119}, "r²SCAN": {"forms": 45, "paths": 35, "further_tops_looked_at": 4}}, "forms": [{"form": "A", "Si": {"height_A": 2.15, "neighbours_A": {"O": [1.58, 1.58, 1.66, 1.73]}, "next_atom_beyond_those_A": 2.86, "Voronoi_volume_A3": 7.7, "from_the_nearest_Hf_site_A": 1.87, "Bader_charge_e": 3.32}, "emptiest_Hf_site_before_it_was_emptied": {"height_A": 1.13, "neighbours_A": {"O": [2.05, 2.06, 2.12, 2.18, 2.19, 2.19, 2.23]}, "next_atom_beyond_those_A": 3.3, "Voronoi_volume_A3": 9.3}, "nearest_atom_to_that_site_now_A": 1.92, "Si_to_that_A": 1.92, "levels": {"r²SCAN": {"highest_filled": {"eV": 0.52, "share_near_the_defect": 0.45}, "lowest_empty": {"eV": 4.43, "share_near_the_defect": 0.0}}, "HSE06": {"highest_filled": {"eV": 0.59, "share_near_the_defect": 0.47}, "lowest_empty": {"eV": 5.52, "share_near_the_defect": 0.0}}}, "over_the_lowest_form_eV": {"r²SCAN": 0.0}}, {"form": "B", "Si": {"height_A": 1.89, "neighbours_A": {"O": [1.62, 1.63, 1.65, 1.67]}, "next_atom_beyond_those_A": 2.94, "Voronoi_volume_A3": 7.5, "from_the_nearest_Hf_site_A": 1.45, "Bader_charge_e": 3.31}, "emptiest_Hf_site_before_it_was_emptied": {"height_A": 1.13, "neighbours_A": {"O": [2.05, 2.06, 2.12, 2.18, 2.19, 2.19, 2.23]}, "next_atom_beyond_those_A": 3.3, "Voronoi_volume_A3": 9.3}, "nearest_atom_to_that_site_now_A": 2.13, "Si_to_that_A": 3.0, "levels": {"r²SCAN": {"highest_filled": {"eV": 0.77, "share_near_the_defect": 0.58}, "lowest_empty": {"eV": 4.53, "share_near_the_defect": 0.0}}}, "over_the_lowest_form_eV": {"r²SCAN": 1.7}}, {"form": "C", "Si": {"height_A": 1.58, "neighbours_A": {"O": [1.62, 1.67, 1.69, 1.74]}, "next_atom_beyond_those_A": 2.6, "Voronoi_volume_A3": 7.6, "from_the_nearest_Hf_site_A": 0.78, "Bader_charge_e": 3.28}, "emptiest_Hf_site_before_it_was_emptied": {"height_A": 1.13, "neighbours_A": {"O": [2.05, 2.06, 2.12, 2.18, 2.19, 2.19, 2.23]}, "next_atom_beyond_those_A": 3.3, "Voronoi_volume_A3": 9.3}, "nearest_atom_to_that_site_now_A": 2.04, "Si_to_that_A": 2.82, "levels": {"r²SCAN": {"highest_filled": {"eV": 0.75, "share_near_the_defect": 0.72}, "lowest_empty": {"eV": 4.52, "share_near_the_defect": 0.0}}}, "over_the_lowest_form_eV": {"r²SCAN": 1.77}}, {"form": "D", "Si": {"height_A": 1.63, "neighbours_A": {"O": [1.6, 1.64, 1.66, 1.73]}, "next_atom_beyond_those_A": 2.77, "Voronoi_volume_A3": 7.5, "from_the_nearest_Hf_site_A": 0.81, "Bader_charge_e": 3.28}, "emptiest_Hf_site_before_it_was_emptied": {"height_A": 3.92, "neighbours_A": {"O": [2.04, 2.05, 2.14, 2.14, 2.16, 2.24, 2.25]}, "next_atom_beyond_those_A": 3.3, "Voronoi_volume_A3": 9.2}, "nearest_atom_to_that_site_now_A": 2.15, "Si_to_that_A": 4.08, "levels": {"r²SCAN": {"highest_filled": {"eV": 0.68, "share_near_the_defect": 0.73}, "lowest_empty": {"eV": 4.45, "share_near_the_defect": 0.0}}}, "over_the_lowest_form_eV": {"r²SCAN": 1.9}}, {"form": "E", "Si": {"height_A": 1.8, "neighbours_A": {"O": [1.58, 1.65, 1.66, 1.67]}, "next_atom_beyond_those_A": 2.56, "Voronoi_volume_A3": 7.8, "from_the_nearest_Hf_site_A": 2.0, "Bader_charge_e": 3.31}, "emptiest_Hf_site_before_it_was_emptied": {"height_A": 1.13, "neighbours_A": {"O": [2.05, 2.06, 2.12, 2.18, 2.19, 2.19, 2.23]}, "next_atom_beyond_those_A": 3.3, "Voronoi_volume_A3": 9.3}, "nearest_atom_to_that_site_now_A": 2.07, "Si_to_that_A": 2.28, "levels": {"r²SCAN": {"highest_filled": {"eV": 0.67, "share_near_the_defect": 0.57}, "lowest_empty": {"eV": 4.52, "share_near_the_defect": 0.0}}}, "over_the_lowest_form_eV": {"r²SCAN": 2.06}}, {"form": "F", "Si": {"height_A": 1.53, "neighbours_A": {"O": [1.67, 1.7, 1.78, 1.83, 1.88]}, "next_atom_beyond_those_A": 3.0, "Voronoi_volume_A3": 7.2, "from_the_nearest_Hf_site_A": 1.27, "Bader_charge_e": 3.29}, "emptiest_Hf_site_before_it_was_emptied": {"height_A": 1.13, "neighbours_A": {"O": [2.05, 2.06, 2.12, 2.18, 2.19, 2.19, 2.23]}, "next_atom_beyond_those_A": 3.3, "Voronoi_volume_A3": 9.3}, "nearest_atom_to_that_site_now_A": 2.16, "Si_to_that_A": 2.51, "levels": {"r²SCAN": {"highest_filled": {"eV": 0.69, "share_near_the_defect": 0.7}, "lowest_empty": {"eV": 4.48, "share_near_the_defect": 0.0}}}, "over_the_lowest_form_eV": {"r²SCAN": 2.12}}, {"form": "G", "Si": {"height_A": 1.65, "neighbours_A": {"O": [1.59, 1.6, 1.65, 1.75]}, "next_atom_beyond_those_A": 2.81, "Voronoi_volume_A3": 7.4, "from_the_nearest_Hf_site_A": 0.86, "Bader_charge_e": 3.3}, "emptiest_Hf_site_before_it_was_emptied": {"height_A": 3.92, "neighbours_A": {"O": [2.04, 2.05, 2.14, 2.14, 2.16, 2.24, 2.25]}, "next_atom_beyond_those_A": 3.3, "Voronoi_volume_A3": 9.2}, "nearest_atom_to_that_site_now_A": 2.02, "Si_to_that_A": 2.78, "host_atoms_well_off_their_sites": 1, "levels": {"r²SCAN": {"highest_filled": {"eV": 0.46, "share_near_the_defect": 0.31}, "lowest_empty": {"eV": 4.43, "share_near_the_defect": 0.0}}}, "over_the_lowest_form_eV": {"r²SCAN": 2.29}}, {"form": "H", "Si": {"height_A": 1.09, "neighbours_A": {"O": [1.69, 1.76, 1.77, 1.8, 1.85]}, "next_atom_beyond_those_A": 2.81, "Voronoi_volume_A3": 7.1, "from_the_nearest_Hf_site_A": 0.44, "Bader_charge_e": 3.3}, "emptiest_Hf_site_before_it_was_emptied": {"height_A": 1.13, "neighbours_A": {"O": [2.05, 2.06, 2.12, 2.18, 2.19, 2.19, 2.23]}, "next_atom_beyond_those_A": 3.3, "Voronoi_volume_A3": 9.3}, "nearest_atom_to_that_site_now_A": 2.07, "Si_to_that_A": 3.35, "levels": {"r²SCAN": {"highest_filled": {"eV": 0.88, "share_near_the_defect": 0.84}, "lowest_empty": {"eV": 4.5, "share_near_the_defect": 0.0}}}, "over_the_lowest_form_eV": {"r²SCAN": 2.65}}, {"form": "I", "Si": {"height_A": 1.2, "neighbours_A": {"O": [1.81, 1.81, 1.82, 1.83, 1.84, 1.91]}, "next_atom_beyond_those_A": 3.01, "Voronoi_volume_A3": 6.3, "from_the_nearest_Hf_site_A": 0.33, "Bader_charge_e": 3.3}, "emptiest_Hf_site_before_it_was_emptied": {"height_A": 1.13, "neighbours_A": {"O": [2.05, 2.06, 2.12, 2.18, 2.19, 2.19, 2.23]}, "next_atom_beyond_those_A": 3.3, "Voronoi_volume_A3": 9.3}, "nearest_atom_to_that_site_now_A": 2.19, "Si_to_that_A": 3.4, "host_atoms_well_off_their_sites": 1, "levels": {"r²SCAN": {"highest_filled": {"eV": 0.55, "share_near_the_defect": 0.52}, "lowest_empty": {"eV": 4.51, "share_near_the_defect": 0.0}}}, "over_the_lowest_form_eV": {"r²SCAN": 2.83}}], "main_hops": [{"hop": 1, "between_forms": ["H", "F"], "atoms_that_move_A": [["Si", 1.04]], "Si_at_the_top": {"height_A": 1.27, "neighbours_A": {"O": [1.64, 1.73, 1.74, 1.75]}, "next_atom_beyond_those_A": 2.45, "Voronoi_volume_A3": 7.9, "Bader_charge_e": 3.24}, "levels": {"r²SCAN": {"highest_filled": {"eV": 0.74, "share_near_the_defect": 0.68}, "lowest_empty": {"eV": 4.49, "share_near_the_defect": 0.0}}}, "top_over_its_two_ends_eV": {"r²SCAN": [0.37, 0.9]}, "top_over_the_lowest_form_eV": {"r²SCAN": 3.02}}, {"hop": 2, "between_forms": ["I", "C"], "atoms_that_move_A": [["Hf", 1.64]], "Hf_at_the_top": {"height_A": 3.3, "neighbours_A": {"O": [1.97, 2.02, 2.05, 2.08]}, "next_atom_beyond_those_A": 2.42, "Voronoi_volume_A3": 10.7, "Bader_charge_e": 2.68}, "levels": {"r²SCAN": {"highest_filled": {"eV": 0.51, "share_near_the_defect": 0.26}, "lowest_empty": {"eV": 4.51, "share_near_the_defect": 0.0}}, "HSE06": {"highest_filled": {"eV": 0.56, "share_near_the_defect": 0.24}, "lowest_empty": {"eV": 5.59, "share_near_the_defect": 0.0}}}, "top_over_its_two_ends_eV": {"r²SCAN": [0.43, 1.5]}, "top_over_the_lowest_form_eV": {"r²SCAN": 3.27}}, {"hop": 3, "between_forms": ["B", "E"], "atoms_that_move_A": [["Si", 1.26]], "Si_at_the_top": {"height_A": 1.85, "neighbours_A": {"O": [1.58, 1.6, 1.62]}, "next_atom_beyond_those_A": 2.22, "Voronoi_volume_A3": 8.0, "Bader_charge_e": 3.25}, "levels": {"r²SCAN": {"highest_filled": {"eV": 0.71, "share_near_the_defect": 0.23}, "lowest_empty": {"eV": 4.52, "share_near_the_defect": 0.0}}}, "top_over_its_two_ends_eV": {"r²SCAN": [1.59, 1.23]}, "top_over_the_lowest_form_eV": {"r²SCAN": 3.29}}, {"hop": 4, "between_forms": ["one that isn't listed", "A"], "atoms_that_move_A": [["Hf", 2.36]], "Hf_at_the_top": {"height_A": 3.88, "neighbours_A": {"O": [1.95, 1.95, 1.99, 2.09]}, "next_atom_beyond_those_A": 2.51, "Voronoi_volume_A3": 11.1, "Bader_charge_e": 2.65}, "levels": {"r²SCAN": {"highest_filled": {"eV": 0.56, "share_near_the_defect": 0.56}, "lowest_empty": {"eV": 4.44, "share_near_the_defect": 0.0}}}, "top_over_the_lowest_form_eV": {"r²SCAN": 3.91}}, {"hop": 5, "between_forms": ["one that isn't listed", "one that isn't listed"], "atoms_that_move_A": [["Hf", 2.82]], "Hf_at_the_top": {"height_A": 2.3, "neighbours_A": {"O": [1.86, 1.91, 1.99]}, "next_atom_beyond_those_A": 2.41, "Voronoi_volume_A3": 11.5, "Bader_charge_e": 2.64}, "levels": {"r²SCAN": {"highest_filled": {"eV": 0.66, "share_near_the_defect": 0.55}, "lowest_empty": {"eV": 4.51, "share_near_the_defect": 0.0}}}, "top_over_the_lowest_form_eV": {"r²SCAN": 3.99}}, {"hop": 6, "between_forms": ["one that isn't listed", "one that isn't listed"], "atoms_that_move_A": [["Hf", 2.32]], "Hf_at_the_top": {"height_A": 1.76, "neighbours_A": {"O": [1.94, 1.96, 1.97, 2.25]}, "next_atom_beyond_those_A": 2.67, "Voronoi_volume_A3": 11.9, "Bader_charge_e": 2.66}, "levels": {"r²SCAN": {"highest_filled": {"eV": 0.54, "share_near_the_defect": 0.15}, "lowest_empty": {"eV": 4.5, "share_near_the_defect": 0.0}}, "HSE06": {"highest_filled": {"eV": 0.59, "share_near_the_defect": 0.14}, "lowest_empty": {"eV": 5.59, "share_near_the_defect": 0.0}}}, "top_over_the_lowest_form_eV": {"r²SCAN": 4.0}}, {"hop": 7, "between_forms": ["G", "D"], "atoms_that_move_A": [["Hf", 2.34]], "Hf_at_the_top": {"height_A": 3.2, "neighbours_A": {"O": [1.95, 1.99, 1.99, 2.13]}, "next_atom_beyond_those_A": 2.63, "Voronoi_volume_A3": 11.7, "Bader_charge_e": 2.68}, "levels": {"r²SCAN": {"highest_filled": {"eV": 0.51, "share_near_the_defect": 0.31}, "lowest_empty": {"eV": 4.42, "share_near_the_defect": 0.0}}, "HSE06": {"highest_filled": {"eV": 0.57, "share_near_the_defect": 0.27}, "lowest_empty": {"eV": 5.51, "share_near_the_defect": 0.0}}}, "top_over_its_two_ends_eV": {"r²SCAN": [1.71, 2.11]}, "top_over_the_lowest_form_eV": {"r²SCAN": 4.01}}], "lowest_route_along_[010]": {"hops_in_a_repeat": 35, "repeat_A": {"[010]": 5.18, "[001]": 5.29}, "highest_hop": 7, "migration_barrier_eV": {"r²SCAN": 4.01, "HSE06": 4.04, "DD-PBE0": 4.01, "PBEsol": 3.77}}, "lowest_route_along_[001]": {"hops_in_a_repeat": 16, "repeat_A": {"[010]": 0.0, "[001]": 5.29}, "highest_hop": 2, "migration_barrier_eV": {"r²SCAN": 3.27, "HSE06": 3.36, "DD-PBE0": 3.34, "PBEsol": 2.89}}}], "result": {"in the perfect crystal": {"migration_barrier_eV": {"r²SCAN": 3.21, "HSE06": 3.36, "DD-PBE0": 3.32, "PBEsol": 3.08}}, "along [010]": {"migration_barrier_eV": {"r²SCAN": 4.01, "HSE06": 4.04, "DD-PBE0": 4.01, "PBEsol": 3.77}}, "along [001]": {"migration_barrier_eV": {"r²SCAN": 3.27, "HSE06": 3.36, "DD-PBE0": 3.34, "PBEsol": 2.89}}, "easiest_direction_less_the_perfect_crystal_eV": {"r²SCAN": 0.06, "HSE06": 0.0, "DD-PBE0": 0.01, "PBEsol": -0.18}, "agreement": "The methods disagree on the sign. In PBEsol the migration barrier is lower along the boundary. In r²SCAN the migration barrier is higher along the boundary. In HSE06 and DD-PBE0 the difference is within 0.05 eV of zero. They span 0.24 eV, or 133% of the largest. A charged cell gives no segregation energy, so this doesn't say whether the boundary carries more or less than the crystal. A barrier can be higher only because the defect is bound.", "log10_rates": {"about": "The common logarithm of (kT/h) exp(−E/kT), per second, with that migration barrier as E. The prefactor is assumed, and entropies and correlation are left out, so it may be off by a few powers of ten. It's for a defect that is already there.", "at_400_C": {"easiest direction": {"r²SCAN": -11.3, "HSE06": -12.0, "DD-PBE0": -11.9, "PBEsol": -8.5, "spread": 3.5}, "perfect crystal": {"r²SCAN": -10.9, "HSE06": -12.0, "DD-PBE0": -11.7, "PBEsol": -9.9, "spread": 2.1}}, "at_1000_C": {"easiest direction": {"r²SCAN": 0.5, "HSE06": 0.1, "DD-PBE0": 0.2, "PBEsol": 2.0, "spread": 1.9}, "perfect crystal": {"r²SCAN": 0.7, "HSE06": 0.1, "DD-PBE0": 0.3, "PBEsol": 1.2, "spread": 1.1}}}}, "structures": {"of": "Si in place of Hf, with one Hf vacancy, at the boundary, relaxed in r²SCAN", "cell_A": [[10.3634, 5.2949, 0.0], [0.0, 10.5898, 0.0], [0.0, 0.0, 30.2967]], "boundary_at_z_A": 15.15, "symbols": "O O O O O O O O O O O O O O O O Hf Hf Hf Hf Hf Hf Hf Hf Hf Hf Hf Hf Hf Hf Hf Hf O O O O O O O O O O O O O O O O O O O O O O O O O O O O O O O O O O O O O O O O O O O O O O O O O O O O O O O O O O O O O O O O O O O O O O O O O O O O O O O O O O O O O O O O O O O O O O O O O O O O O O O O O O O O O O O O O O O O O O O O O O O O O O O O O O O O O O O O O O O O O O O O O O O O O O O O O O O O O O O O O O O O O O O O O O O O O O O O Hf Hf Hf Hf Hf Hf Hf Hf Hf Hf Hf Hf Hf Hf Hf Hf Hf Hf Hf Hf Hf Hf Hf Hf Hf Hf Hf Hf Hf Hf Hf Hf Hf Hf Hf Hf Hf Hf Hf Hf Hf Hf Hf Hf Hf Hf Hf Hf Hf Hf Hf Hf Hf Hf Hf Hf Hf Hf Hf Hf Hf Hf Hf Hf Hf Hf Hf Hf Hf Hf Hf Hf Hf Hf Hf Hf Hf Hf Si", "lowest_form_A": [[1.28, 3.95, 0.27], [1.31, 1.3, 0.27], [3.9, 1.3, 30.03], [3.87, 3.95, 30.03], [1.28, 9.24, 0.27], [1.31, 6.6, 0.27], [3.9, 6.6, 30.03], [3.87, 9.24, 30.03], [6.46, 9.24, 0.27], [6.49, 6.6, 0.27], [9.08, 6.6, 30.03], [9.05, 9.24, 30.03], [6.46, 14.54, 0.27], [6.49, 11.89, 0.27], [9.08, 11.89, 30.03], [9.05, 14.54, 30.03], [4.97, 0.0, 1.13], [2.8, 2.65, 1.13], [2.38, 0.0, 29.16], [0.21, 2.65, 29.16], [4.97, 5.3, 1.13], [2.8, 7.95, 1.13], [2.38, 5.3, 29.16], [0.21, 7.95, 29.16], [10.15, 5.3, 1.13], [7.99, 7.95, 1.13], [7.56, 5.3, 29.16], [5.4, 7.95, 29.16], [10.15, 10.6, 1.13], [7.99, 13.24, 1.13], [7.56, 10.6, 29.16], [5.4, 13.24, 29.16], [4.32, 1.73, 2.16], [3.46, 4.38, 2.16], [1.72, 2.61, 2.85], [0.87, 5.26, 2.85], [3.86, 0.35, 4.76], [3.92, 3.0, 4.74], [1.34, 0.5, 5.26], [1.25, 3.15, 5.27], [4.34, 0.9, 7.18], [3.42, 3.56, 7.15], [0.9, 4.44, 7.89], [1.73, 1.76, 7.87], [3.83, 4.86, 9.83], [4.06, 2.35, 9.63], [1.35, 4.95, 10.36], [1.13, 2.37, 10.22], [3.52, 2.68, 12.26], [4.34, 0.15, 12.4], [0.76, 3.53, 12.97], [1.85, 0.69, 13.07], [3.94, 1.34, 14.6], [4.01, 4.1, 15.03], [1.14, 4.12, 15.63], [1.23, 1.2, 15.58], [4.29, 0.93, 17.22], [3.46, 3.53, 17.37], [1.74, 0.02, 18.06], [0.84, 2.67, 18.06], [3.94, 4.92, 19.97], [3.83, 2.27, 19.94], [1.26, 4.78, 20.51], [1.32, 2.13, 20.49], [4.3, 1.75, 22.38], [3.47, 4.4, 22.38], [0.85, 3.52, 23.08], [1.73, 0.87, 23.08], [3.93, 0.48, 24.98], [3.84, 3.13, 24.99], [1.26, 0.34, 25.5], [1.33, 2.98, 25.51], [3.46, 5.25, 27.42], [4.31, 2.6, 27.42], [0.88, 4.36, 28.1], [1.71, 1.72, 28.1], [4.32, 7.02, 2.17], [3.46, 9.67, 2.16], [1.72, 7.9, 2.85], [0.87, 10.55, 2.85], [3.86, 5.65, 4.77], [3.92, 8.29, 4.76], [1.34, 5.8, 5.28], [1.25, 8.44, 5.27], [4.32, 6.19, 7.2], [3.45, 8.84, 7.19], [0.93, 9.75, 7.82], [1.71, 7.1, 7.91], [3.96, 10.03, 9.72], [3.9, 7.46, 9.84], [1.23, 10.12, 10.25], [1.28, 7.55, 10.37], [3.45, 8.02, 12.26], [4.35, 5.34, 12.26], [0.8, 8.79, 13.0], [1.77, 6.2, 12.98], [3.91, 6.67, 14.87], [3.89, 9.3, 14.91], [1.3, 9.24, 15.42], [1.35, 6.66, 15.43], [4.28, 6.22, 17.36], [3.47, 8.86, 17.35], [1.77, 5.34, 18.09], [0.85, 7.97, 18.05], [3.94, 10.23, 19.93], [3.84, 7.57, 19.96], [1.26, 10.07, 20.48], [1.33, 7.43, 20.48], [4.31, 7.05, 22.38], [3.47, 9.69, 22.37], [0.86, 8.81, 23.08], [1.74, 6.17, 23.08], [3.93, 5.78, 24.99], [3.84, 8.43, 24.99], [1.26, 5.63, 25.51], [1.33, 8.28, 25.5], [3.46, 10.55, 27.42], [4.31, 7.9, 27.42], [0.88, 9.66, 28.1], [1.71, 7.01, 28.1], [9.49, 7.02, 2.16], [8.64, 9.67, 2.17], [6.9, 7.9, 2.85], [6.06, 10.55, 2.85], [9.04, 5.65, 4.76], [9.1, 8.29, 4.77], [6.53, 5.79, 5.29], [6.43, 8.44, 5.28], [9.5, 6.18, 7.21], [8.64, 8.83, 7.21], [6.09, 9.73, 7.89], [6.88, 7.08, 7.91], [9.03, 10.12, 9.8], [9.03, 7.42, 9.81], [6.52, 10.25, 10.38], [6.38, 7.61, 10.35], [8.57, 7.99, 12.23], [9.55, 5.38, 12.25], [6.05, 8.85, 12.96], [6.93, 6.18, 12.97], [9.08, 6.62, 14.87], [9.01, 9.26, 14.84], [6.49, 9.22, 15.47], [6.48, 6.6, 15.43], [9.44, 6.21, 17.38], [8.69, 8.86, 17.34], [6.9, 5.3, 18.02], [6.04, 7.96, 18.04], [9.12, 10.22, 19.95], [9.01, 7.57, 19.96], [6.45, 10.07, 20.45], [6.5, 7.42, 20.47], [9.48, 7.04, 22.38], [8.64, 9.7, 22.38], [6.04, 8.81, 23.07], [6.91, 6.16, 23.08], [9.11, 5.78, 24.99], [9.02, 8.42, 24.99], [6.44, 5.63, 25.51], [6.51, 8.28, 25.5], [8.64, 10.55, 27.42], [9.49, 7.9, 27.42], [6.06, 9.66, 28.1], [6.89, 7.01, 28.1], [9.49, 12.32, 2.17], [8.64, 14.96, 2.17], [6.9, 13.2, 2.85], [6.05, 15.85, 2.86], [9.04, 10.94, 4.77], [9.09, 13.58, 4.77], [6.53, 11.09, 5.28], [6.43, 13.73, 5.29], [9.51, 11.48, 7.21], [8.63, 14.13, 7.21], [6.05, 15.02, 7.91], [6.9, 12.36, 7.93], [8.99, 15.39, 9.82], [9.13, 12.76, 9.81], [6.5, 15.54, 10.34], [6.48, 12.88, 10.39], [8.61, 13.32, 12.24], [9.53, 10.69, 12.24], [6.05, 14.12, 12.97], [6.97, 11.47, 12.99], [9.1, 11.92, 14.91], [9.09, 14.57, 14.89], [6.54, 14.53, 15.42], [6.5, 11.89, 15.44], [9.49, 11.51, 17.36], [8.67, 14.14, 17.34], [6.91, 10.61, 18.01], [6.02, 13.27, 17.99], [9.11, 15.51, 19.95], [9.01, 12.87, 19.96], [6.45, 15.36, 20.47], [6.49, 12.71, 20.43], [9.48, 12.34, 22.38], [8.65, 14.99, 22.38], [6.05, 14.1, 23.07], [6.9, 11.46, 23.06], [9.11, 11.07, 24.99], [9.02, 13.72, 24.99], [6.44, 10.93, 25.5], [6.51, 13.58, 25.5], [8.64, 15.84, 27.42], [9.49, 13.2, 27.42], [6.06, 14.95, 28.1], [6.89, 12.3, 28.1], [2.38, 4.37, 3.93], [0.21, 1.72, 3.93], [2.82, 1.79, 6.19], [4.95, 4.43, 6.2], [2.39, 3.46, 9.02], [0.27, 0.87, 9.03], [4.94, 3.56, 11.18], [0.29, 5.16, 13.96], [2.78, 5.24, 16.23], [4.94, 2.68, 16.18], [0.2, 0.92, 19.03], [2.36, 3.56, 19.04], [4.96, 3.49, 21.3], [2.8, 0.85, 21.29], [0.22, 1.76, 24.1], [2.37, 4.41, 24.1], [4.96, 4.35, 26.37], [2.81, 1.7, 26.36], [2.38, 9.66, 3.93], [0.21, 7.01, 3.94], [2.8, 7.09, 6.21], [4.98, 9.73, 6.21], [2.38, 8.87, 9.01], [0.24, 6.15, 8.99], [2.82, 6.22, 11.22], [4.91, 8.94, 11.19], [0.25, 10.6, 14.01], [2.37, 7.93, 14.0], [2.74, 10.59, 16.23], [4.94, 7.91, 16.26], [0.23, 6.21, 19.05], [2.37, 8.86, 19.04], [4.98, 8.8, 21.29], [2.81, 6.15, 21.31], [0.21, 7.06, 24.09], [2.37, 9.71, 24.09], [4.96, 9.65, 26.36], [2.8, 7.0, 26.36], [7.56, 9.66, 3.94], [5.4, 7.01, 3.94], [8.0, 7.08, 6.21], [10.16, 9.72, 6.21], [7.55, 8.82, 9.0], [5.38, 6.18, 8.99], [7.99, 6.22, 11.21], [10.18, 8.86, 11.26], [5.54, 10.5, 14.09], [7.57, 7.89, 13.99], [8.05, 10.56, 16.25], [10.24, 7.92, 16.2], [5.39, 6.21, 19.03], [7.57, 8.85, 19.02], [10.15, 8.79, 21.31], [7.98, 6.14, 21.3], [5.4, 7.06, 24.1], [7.55, 9.71, 24.09], [10.15, 9.64, 26.36], [7.99, 7.0, 26.36], [7.56, 14.95, 3.94], [5.4, 12.3, 3.93], [7.98, 12.37, 6.22], [10.15, 15.03, 6.2], [7.54, 14.11, 8.98], [5.32, 11.48, 9.03], [8.02, 11.53, 11.21], [10.2, 14.19, 11.2], [5.38, 15.84, 14.0], [7.59, 13.22, 13.98], [8.0, 15.86, 16.24], [10.17, 13.2, 16.23], [5.38, 11.51, 18.97], [7.54, 14.14, 19.02], [10.14, 14.09, 21.3], [7.98, 11.44, 21.29], [5.4, 12.35, 24.09], [7.55, 15.0, 24.1], [10.15, 14.94, 26.36], [7.99, 12.29, 26.36], [3.3, 1.3, 13.0]], "top_of_the_easiest_route_A": [[1.28, 3.95, 0.27], [1.31, 1.3, 0.27], [3.9, 1.3, 30.03], [3.87, 3.95, 30.03], [1.28, 9.24, 0.27], [1.31, 6.6, 0.27], [3.9, 6.6, 30.03], [3.87, 9.24, 30.03], [6.46, 9.24, 0.27], [6.49, 6.6, 0.27], [9.08, 6.6, 30.03], [9.05, 9.24, 30.03], [6.46, 14.54, 0.27], [6.49, 11.89, 0.27], [9.08, 11.89, 30.03], [9.05, 14.54, 30.03], [4.97, 0.0, 1.13], [2.8, 2.65, 1.13], [2.38, 0.0, 29.16], [0.21, 2.65, 29.16], [4.97, 5.3, 1.13], [2.8, 7.95, 1.13], [2.38, 5.3, 29.16], [0.21, 7.95, 29.16], [10.15, 5.3, 1.13], [7.99, 7.95, 1.13], [7.56, 5.3, 29.16], [5.4, 7.95, 29.16], [10.15, 10.6, 1.13], [7.99, 13.24, 1.13], [7.56, 10.6, 29.16], [5.4, 13.24, 29.16], [4.31, 1.72, 2.18], [3.46, 4.36, 2.18], [1.71, 2.6, 2.86], [0.88, 5.25, 2.86], [3.85, 0.33, 4.78], [3.92, 2.98, 4.78], [1.34, 0.47, 5.3], [1.25, 3.12, 5.3], [4.33, 0.86, 7.22], [3.44, 3.51, 7.22], [0.89, 4.38, 7.94], [1.73, 1.73, 7.92], [3.86, 4.8, 9.81], [3.97, 2.13, 9.82], [1.29, 4.85, 10.37], [1.2, 2.23, 10.3], [3.15, 3.28, 11.88], [4.33, 0.06, 12.24], [0.72, 3.46, 12.93], [1.77, 0.74, 12.94], [4.02, 1.26, 14.93], [3.98, 4.11, 14.99], [0.96, 4.36, 15.36], [1.25, 1.33, 15.54], [4.24, 1.01, 17.39], [3.42, 3.59, 17.33], [1.74, 0.1, 18.04], [0.84, 2.75, 18.02], [3.94, 4.98, 19.95], [3.84, 2.34, 19.96], [1.27, 4.83, 20.49], [1.32, 2.18, 20.46], [4.3, 1.8, 22.38], [3.48, 4.44, 22.38], [0.86, 3.55, 23.08], [1.74, 0.91, 23.08], [3.93, 0.51, 24.99], [3.84, 3.16, 24.99], [1.26, 0.36, 25.51], [1.33, 3.0, 25.51], [3.46, 5.26, 27.43], [4.31, 2.62, 27.43], [0.88, 4.37, 28.11], [1.72, 1.72, 28.11], [4.31, 7.01, 2.17], [3.46, 9.66, 2.17], [1.71, 7.89, 2.86], [0.87, 10.54, 2.86], [3.85, 5.62, 4.77], [3.92, 8.27, 4.76], [1.34, 5.76, 5.3], [1.24, 8.41, 5.28], [4.33, 6.16, 7.19], [3.4, 8.83, 7.17], [0.86, 9.68, 7.9], [1.71, 7.02, 7.89], [3.82, 10.09, 9.87], [3.98, 7.56, 9.66], [1.35, 10.22, 10.36], [1.16, 7.6, 10.28], [3.31, 7.73, 12.25], [4.58, 5.39, 12.24], [0.8, 8.77, 13.0], [1.48, 5.89, 13.38], [3.95, 6.65, 14.81], [3.83, 9.26, 14.85], [1.27, 9.39, 15.38], [1.56, 6.95, 15.72], [4.26, 6.27, 17.31], [3.5, 8.95, 17.33], [1.74, 5.37, 18.05], [0.82, 8.07, 18.11], [3.95, 10.28, 19.96], [3.84, 7.63, 19.94], [1.27, 10.13, 20.48], [1.34, 7.48, 20.5], [4.31, 7.09, 22.37], [3.48, 9.74, 22.38], [0.86, 8.85, 23.08], [1.74, 6.2, 23.09], [3.94, 5.8, 24.99], [3.84, 8.45, 24.99], [1.26, 5.65, 25.51], [1.33, 8.3, 25.51], [3.46, 10.56, 27.43], [4.31, 7.91, 27.42], [0.88, 9.67, 28.11], [1.72, 7.02, 28.11], [9.49, 7.01, 2.18], [8.65, 9.66, 2.18], [6.9, 7.9, 2.86], [6.06, 10.54, 2.86], [9.03, 5.62, 4.78], [9.09, 8.27, 4.8], [6.52, 5.76, 5.3], [6.43, 8.41, 5.3], [9.5, 6.15, 7.2], [8.62, 8.8, 7.25], [6.04, 9.65, 7.93], [6.88, 7.03, 7.94], [9.03, 10.05, 9.88], [9.06, 7.38, 9.8], [6.53, 10.16, 10.38], [6.39, 7.51, 10.4], [8.51, 8.0, 12.19], [9.55, 5.36, 12.22], [5.93, 8.74, 12.99], [7.02, 6.12, 13.03], [9.09, 6.73, 14.86], [9.07, 9.4, 14.64], [6.48, 9.31, 15.4], [6.5, 6.66, 15.44], [9.45, 6.3, 17.35], [8.67, 8.92, 17.22], [6.9, 5.36, 18.02], [6.05, 8.01, 18.0], [9.13, 10.27, 19.93], [9.01, 7.64, 19.93], [6.47, 10.11, 20.43], [6.5, 7.47, 20.44], [9.48, 7.09, 22.37], [8.65, 9.74, 22.37], [6.05, 8.84, 23.07], [6.92, 6.2, 23.07], [9.12, 5.8, 24.99], [9.02, 8.45, 24.99], [6.44, 5.65, 25.5], [6.51, 8.3, 25.5], [8.64, 10.56, 27.43], [9.49, 7.91, 27.43], [6.06, 9.66, 28.11], [6.9, 7.02, 28.11], [9.49, 12.3, 2.18], [8.65, 14.95, 2.18], [6.9, 13.19, 2.86], [6.06, 15.84, 2.86], [9.04, 10.91, 4.8], [9.1, 13.56, 4.78], [6.52, 11.06, 5.3], [6.44, 13.7, 5.3], [9.51, 11.45, 7.23], [8.63, 14.08, 7.21], [6.05, 14.96, 7.92], [6.89, 12.3, 7.92], [9.03, 15.33, 9.81], [9.06, 12.67, 9.84], [6.53, 15.45, 10.35], [6.46, 12.79, 10.37], [8.59, 13.27, 12.25], [9.57, 10.58, 12.39], [5.97, 14.01, 13.02], [6.96, 11.43, 13.02], [9.09, 12.05, 14.96], [9.07, 14.66, 14.87], [6.54, 14.58, 15.42], [6.53, 11.96, 15.44], [9.48, 11.58, 17.37], [8.69, 14.24, 17.35], [6.93, 10.67, 17.98], [6.04, 13.32, 18.01], [9.12, 15.58, 19.95], [9.01, 12.92, 19.96], [6.45, 15.41, 20.46], [6.5, 12.76, 20.46], [9.49, 12.38, 22.38], [8.65, 15.04, 22.37], [6.05, 14.14, 23.08], [6.91, 11.49, 23.07], [9.11, 11.1, 24.99], [9.02, 13.75, 24.99], [6.44, 10.95, 25.51], [6.51, 13.6, 25.51], [8.65, 15.86, 27.42], [9.49, 13.21, 27.43], [6.06, 14.96, 28.11], [6.9, 12.31, 28.11], [2.37, 4.34, 3.94], [0.21, 1.7, 3.94], [2.82, 1.75, 6.21], [4.97, 4.4, 6.22], [2.42, 3.47, 9.02], [0.22, 0.81, 8.98], [2.72, 0.98, 11.31], [5.07, 3.54, 11.22], [2.65, 5.3, 11.84], [2.74, 5.3, 16.17], [4.9, 2.66, 16.19], [0.22, 0.98, 19.01], [2.37, 3.62, 19.02], [4.97, 3.54, 21.29], [2.81, 0.9, 21.29], [0.22, 1.8, 24.08], [2.38, 4.44, 24.09], [4.97, 4.37, 26.36], [2.8, 1.72, 26.36], [2.37, 9.64, 3.93], [0.21, 6.98, 3.94], [2.81, 7.05, 6.2], [4.95, 9.69, 6.21], [2.38, 8.74, 9.03], [0.24, 6.16, 9.02], [4.79, 8.73, 11.28], [0.27, 10.69, 14.02], [2.32, 7.93, 14.05], [2.79, 10.69, 16.18], [4.93, 7.96, 16.23], [0.24, 6.27, 19.04], [2.38, 8.94, 19.02], [4.99, 8.84, 21.28], [2.81, 6.2, 21.3], [0.22, 7.09, 24.09], [2.38, 9.74, 24.08], [4.97, 9.66, 26.36], [2.81, 7.02, 26.36], [7.56, 9.63, 3.94], [5.4, 6.99, 3.94], [7.97, 7.05, 6.24], [10.14, 9.69, 6.24], [7.5, 8.75, 9.04], [5.31, 6.15, 9.04], [7.97, 6.16, 11.24], [10.09, 8.78, 11.2], [5.37, 10.6, 14.02], [7.53, 7.95, 13.98], [8.06, 10.66, 16.19], [10.26, 8.0, 16.17], [5.38, 6.26, 19.0], [7.58, 8.92, 18.95], [10.15, 8.84, 21.29], [7.98, 6.2, 21.28], [5.4, 7.09, 24.08], [7.56, 9.74, 24.08], [10.15, 9.66, 26.36], [7.99, 7.02, 26.36], [7.56, 14.93, 3.94], [5.4, 12.28, 3.94], [7.99, 12.33, 6.21], [10.15, 14.98, 6.2], [7.56, 14.04, 8.98], [5.39, 11.38, 9.05], [8.03, 11.44, 11.3], [10.15, 14.13, 11.25], [5.43, 15.85, 14.09], [7.61, 13.23, 14.07], [8.03, 15.93, 16.25], [10.2, 13.27, 16.24], [5.41, 11.57, 19.0], [7.55, 14.2, 19.01], [10.15, 14.14, 21.29], [7.99, 11.48, 21.28], [5.4, 12.38, 24.09], [7.56, 15.03, 24.08], [10.15, 14.96, 26.36], [7.99, 12.31, 26.36], [0.19, 4.74, 13.81]]}, "run_times": ["search for forms and paths on the learned potential PET-MAD, 4 runs (239 to 287 atoms): 47 to 10,593 s each on 16 vCPUs (AMD EPYC 9755, Intel Xeon).", "r²SCAN relaxations of forms, paths and saddles in the DFT code, 90 runs (239 to 287 atoms): 10 to 126 s each on one H100.", "search for forms and paths on the learned potential PET-MAD, 19 runs (239 to 287 atoms): 3 to 9,713 s each on 8 vCPUs (AMD EPYC, AMD EPYC 9755, Intel Xeon).", "r²SCAN single point, with a search for lower electronic states, in the DFT code, 25 runs (239 to 287 atoms): 27 to 48 s each on one H100.", "HSE06 stresses of the perfect crystal, for its lattice, in the DFT code (12 atoms): 42 s on 16 vCPUs (AMD EPYC).", "HSE06 single point, with a search for lower electronic states, in the DFT code, 8 runs (239 to 288 atoms): 85 to 131 s each on one H100.", "r²SCAN electronic permittivity of the perfect crystal (12 atoms): 29 s on 16 vCPUs (AMD EPYC).", "DD-PBE0 stresses of the perfect crystal, for its lattice, in the DFT code (12 atoms): 34 s on 16 vCPUs (AMD EPYC).", "DD-PBE0 single point, with a search for lower electronic states, in the DFT code, 8 runs (239 to 288 atoms): 97 to 152 s each on one H100.", "PBEsol stresses of the perfect crystal, for its lattice, in the DFT code (12 atoms): 10 s on 16 vCPUs (AMD EPYC).", "PBEsol single point, with a search for lower electronic states, in the DFT code, 7 runs (239 to 287 atoms): 16 to 23 s each on one H100.", "r²SCAN single point, with a search for lower electronic states, in the DFT code (288 atoms): 37 s on one H200.", "PBEsol single point, with a search for lower electronic states, in the DFT code, 2 runs (240 to 288 atoms): 21 to 22 s each on one H200.", "r²SCAN band edges of the perfect crystal (12 atoms): 5 s on 16 vCPUs (AMD EPYC).", "HSE06 band edges of the perfect crystal (12 atoms): 14 s on 16 vCPUs (AMD EPYC).", "DD-PBE0 band edges of the perfect crystal (12 atoms): 16 s on 16 vCPUs (AMD EPYC).", "PBEsol band edges of the perfect crystal (12 atoms): 4 s on 16 vCPUs (AMD EPYC).", "r²SCAN relaxations of forms, paths and saddles in the DFT code, 41 runs (239 atoms): 140 to 3,315 s each on 16 vCPUs (AMD EPYC 9755, Intel Xeon 6975P-C, Intel Xeon Platinum 8175M, Intel Xeon Platinum 8259CL, Intel Xeon Platinum 8488C).", "HSE06 single point, with a search for lower electronic states, in the DFT code (240 atoms): 86 s on one H200.", "DD-PBE0 single point, with a search for lower electronic states, in the DFT code (240 atoms): 99 s on one H200."]}